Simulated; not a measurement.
{"series": "Adsorption of trimethylsilyl compounds, Me3SiX, on hydroxylated wurtzite ZnO(0001), with 5.6 bridging OH per nm²", "what_changes": "the group X", "about": "These values are gathered from the members' own records, and the series may have further members that aren't given here. A pair of members is compared in the methods that have both. The methods disagree on it if two put it in opposite orders, each by more than any stated margin, and it's otherwise too close to tell if one is within that margin. Signs are counted likewise. A percentage is null where the mean size is within the margin. Agreement between methods doesn't show that they're right.", "quantities": [{"quantity": "adsorption energy, in eV", "methods_and_checks": ["Plane-wave PAW DFT, with one adsorbate in a periodic slab's cell. A learned potential proposed the poses, r²SCAN+rVV10 relaxed the best, and the other functionals took its lowest structure, which they relaxed again on metals and left as it was elsewhere, so another form may be lower in them. Each value is for the lowest structure found in which the adsorbate stays whole, counted from the clean slab and the free adsorbate, and is negative for binding. A member that reacted in every start, or in effect in its lowest structure, is missing. Reactions weren't searched for and no barrier was calculated, so a member with no remark on a lower product may be only metastable too. Members can also differ in their cell, as each one's coverage shows, and unlike surfaces in their slab's thickness and in how fully they're ended."], "members": [{"member": "SiHMe3", "note": "0.9 per nm²; no bond to the surface; the search also met a lower product of a reaction, at -1.55 eV in r²SCAN+rVV10; its class is unchecked against measurements", "r²SCAN+rVV10": -0.57, "rev-vdW-DF2": -0.4, "RPBE-D3": -0.65, "HSE06-D3": -0.61, "ωB97M-V": -0.58}, {"member": "SiMe3Cl", "note": "0.9 per nm²; hydrogen-bonded; the search also met a lower product of a reaction, at -2.84 eV in r²SCAN+rVV10; its class is unchecked against measurements", "r²SCAN+rVV10": -0.64, "rev-vdW-DF2": -0.47, "RPBE-D3": -0.72, "HSE06-D3": -0.68, "ωB97M-V": -0.65}, {"member": "SiMe3(NMe2)", "note": "0.9 per nm²; N bonded to the surface's Zn at 2.22 Å, with 5 Zn–O bonds of the slab opened; its class is unchecked against measurements", "r²SCAN+rVV10": -1.0, "rev-vdW-DF2": -0.69, "RPBE-D3": -1.16, "HSE06-D3": -1.02, "ωB97M-V": -0.99}, {"member": "SiMe3(NHSiMe3)", "note": "0.9 per nm²; hydrogen-bonded, with 1 Zn–O bond of the slab opened; its class is unchecked against measurements", "r²SCAN+rVV10": -1.02, "rev-vdW-DF2": -0.83, "RPBE-D3": -1.17, "HSE06-D3": -1.12, "ωB97M-V": -1.0}], "agreement": {"margin": 0.05, "all methods": {"on_each_member's_sign": {"agree": 4, "disagree": 0}, "on_each_pair's_order": {"agree": 5, "disagree": 0, "too_close_to_tell": 1}}, "rev-vdW-DF2 against r²SCAN+rVV10": {"on_each_member's_sign": {"agree": 4, "disagree": 0}, "on_each_pair's_order": {"agree": 5, "disagree": 0, "too_close_to_tell": 1}, "mean_difference": 0.21, "mean_absolute_difference_as_percent_of_the_mean_size": 26.0, "mean_absolute_difference_in_changes_between_members_as_percent_of_their_mean_size": 25.7}, "RPBE-D3 against r²SCAN+rVV10": {"on_each_member's_sign": {"agree": 4, "disagree": 0}, "on_each_pair's_order": {"agree": 5, "disagree": 0, "too_close_to_tell": 1}, "mean_difference": -0.117, "mean_absolute_difference_as_percent_of_the_mean_size": 14.6, "mean_absolute_difference_in_changes_between_members_as_percent_of_their_mean_size": 18.1}, "HSE06-D3 against r²SCAN+rVV10": {"on_each_member's_sign": {"agree": 4, "disagree": 0}, "on_each_pair's_order": {"agree": 5, "disagree": 0, "too_close_to_tell": 1}, "mean_difference": -0.05, "mean_absolute_difference_as_percent_of_the_mean_size": 6.2, "mean_absolute_difference_in_changes_between_members_as_percent_of_their_mean_size": 14.0}, "ωB97M-V against r²SCAN+rVV10": {"on_each_member's_sign": {"agree": 4, "disagree": 0}, "on_each_pair's_order": {"agree": 5, "disagree": 0, "too_close_to_tell": 1}, "mean_difference": 0.0025, "mean_absolute_difference_as_percent_of_the_mean_size": 1.5, "mean_absolute_difference_in_changes_between_members_as_percent_of_their_mean_size": 6.4}}}]}